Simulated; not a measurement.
{"material": "amorphous Si₆₄Sr₃₆ oxide", "family": "silicate, aluminate and oxynitride glasses", "design": {"Al": 0, "Mg": 0, "Sr": 36, "La": 0, "Y": 0, "Sc": 0, "Ta": 0, "Ti": 0, "nitrogen": 0}, "nominal_atomic_percent": {"Si": 24.24, "Sr": 13.64, "O": 62.12}, "method": "One small cell of this glass, which a learned potential quenched from the melt. r²SCAN in the DFT code relaxed the atoms without spin, in a cell whose volume the potential had set, and HSE06 was run on the result. A gap lies between a cell's highest filled and lowest empty levels at Γ, so tail and defect states count. The formation energy is from the elements' crystals and O₂ and N₂ molecules, with no correction. The quench is many orders of magnitude faster than any real melt's, and the glass has no hydrogen or pores, so a deposited film may be denser or lighter. This composition may crystallise or unmix when it is really melted.", "check_against_measurements": "None of these values has been checked against measurements.", "atoms_in_the_cell": {"O": 51, "Si": 20, "Sr": 11}, "shows_crystalline_order": false, "formation_energy_ev_per_atom": -3.066, "r2scan_gap_ev": 4.224, "hse06_gap_ev": 5.296, "relaxation": {"converged": true, "steps": 7, "energy_change_ev": -0.135, "largest_force_left_ev_per_angstrom": 0.039}, "structure_from_the_learned_potential": {"cubic_cell_side_angstrom": 10.723, "positions_angstrom": {"O": [[2.635, 9.317, 9.951], [2.152, 2.184, 3.433], [7.183, 9.212, 7.341], [2.44, 8.624, 4.158], [8.511, 0.587, 8.55], [2.986, 4.609, 6.398], [7.291, 4.818, 8.88], [4.368, 10.716, 0.722], [8.516, 7.856, 2.409], [4.279, 7.941, 5.991], [3.861, 3.322, 1.869], [6.194, 10.4, 9.448], [6.267, 4.254, 6.268], [2.419, 9.469, 6.718], [5.408, 6.286, 2.376], [8.573, 8.96, 9.63], [10.151, 5.831, 1.608], [6.756, 6.665, 6.909], [2.504, 6.364, 8.381], [6.681, 1.905, 5.163], [3.043, 3.611, 8.777], [2.644, 1.071, 8.088], [6.118, 8.887, 2.463], [4.846, 5.409, 8.138], [6.44, 1.507, 0.802], [5.932, 7.362, 0.046], [9.73, 0.298, 1.589], [0.899, 6.068, 5.642], [0.79, 3.442, 5.207], [1.856, 5.413, 0.575], [10.273, 1.325, 4.06], [9.23, 7.669, 6.371], [2.649, 4.771, 3.913], [9.018, 4.696, 3.647], [2.043, 10.007, 1.766], [10.279, 3.218, 1.706], [7.18, 8.098, 4.79], [10.683, 1.516, 9.729], [1.09, 7.593, 2.128], [0.1, 9.548, 3.539], [0.121, 7.324, 10.336], [7.985, 4.409, 1.142], [4.532, 3.132, 4.463], [4.218, 10.449, 4.869], [8.214, 10.239, 3.618], [3.867, 8.238, 1.386], [4.665, 1.857, 9.624], [10.036, 2.25, 7.169], [0.311, 10.545, 7.796], [1.554, 0.95, 5.68], [4.686, 2.34, 7.036]], "Si": [[0.76, 6.506, 0.864], [3.229, 9.538, 0.682], [7.543, 8.734, 3.287], [5.534, 2.823, 5.749], [1.752, 4.787, 5.317], [7.652, 9.923, 8.768], [9.331, 4.464, 2.078], [6.41, 5.229, 7.644], [5.487, 0.741, 10.506], [1.501, 8.954, 2.908], [9.741, 0.019, 3.142], [10.068, 1.155, 8.282], [3.458, 9.163, 5.373], [3.322, 3.364, 3.354], [5.388, 7.646, 1.537], [3.762, 2.19, 8.33], [1.748, 0.181, 7.065], [0.998, 1.948, 4.565], [3.239, 5.047, 7.957], [7.669, 7.951, 6.384]], "Sr": [[8.783, 3.125, 5.43], [8.346, 6.791, 0.021], [4.376, 8.069, 8.525], [5.043, 6.153, 4.705], [0.098, 9.785, 10.55], [5.607, 4.488, 0.578], [8.698, 2.099, 0.288], [5.606, 0.706, 3.241], [1.655, 3.092, 0.477], [10.009, 6.882, 4.06], [0.568, 7.578, 7.697]]}}, "structure_relaxed_by_dft": {"cubic_cell_side_angstrom": 10.723, "positions_angstrom": {"O": [[2.663, 9.304, 9.98], [2.175, 2.191, 3.43], [7.184, 9.217, 7.361], [2.445, 8.552, 4.155], [8.517, 0.609, 8.559], [2.958, 4.592, 6.391], [7.301, 4.892, 8.848], [4.4, 10.704, 0.743], [8.509, 7.866, 2.431], [4.233, 7.931, 6.032], [3.888, 3.349, 1.89], [6.255, 10.368, 9.517], [6.294, 4.249, 6.25], [2.35, 9.458, 6.69], [5.44, 6.33, 2.458], [8.625, 8.952, 9.598], [10.137, 5.844, 1.612], [6.723, 6.686, 6.868], [2.484, 6.311, 8.416], [6.664, 1.911, 5.108], [3.075, 3.584, 8.755], [2.638, 1.057, 8.032], [6.14, 8.942, 2.466], [4.837, 5.417, 8.082], [6.416, 1.55, 0.794], [5.932, 7.338, 0.089], [9.747, 0.28, 1.566], [0.88, 6.051, 5.663], [0.763, 3.443, 5.173], [1.85, 5.373, 0.608], [10.286, 1.337, 4.008], [9.199, 7.644, 6.387], [2.602, 4.782, 3.9], [9.026, 4.681, 3.664], [2.07, 10.002, 1.783], [10.285, 3.236, 1.707], [7.166, 8.17, 4.798], [10.688, 1.536, 9.744], [1.112, 7.588, 2.095], [0.129, 9.543, 3.527], [0.151, 7.295, 10.322], [7.992, 4.418, 1.16], [4.531, 3.19, 4.465], [4.184, 10.416, 4.848], [8.249, 10.262, 3.612], [3.882, 8.241, 1.432], [4.66, 1.762, 9.569], [10.022, 2.32, 7.213], [0.286, 10.584, 7.786], [1.543, 0.953, 5.644], [4.704, 2.323, 6.997]], "Si": [[0.76, 6.475, 0.862], [3.254, 9.537, 0.705], [7.558, 8.767, 3.292], [5.546, 2.835, 5.719], [1.726, 4.779, 5.315], [7.689, 9.927, 8.772], [9.332, 4.471, 2.094], [6.41, 5.251, 7.614], [5.508, 0.729, 10.513], [1.52, 8.924, 2.9], [9.772, 0.006, 3.113], [10.067, 1.199, 8.294], [3.42, 9.146, 5.379], [3.318, 3.397, 3.356], [5.405, 7.667, 1.578], [3.774, 2.162, 8.29], [1.706, 0.182, 7.036], [0.994, 1.959, 4.536], [3.24, 5.025, 7.944], [7.653, 7.976, 6.38]], "Sr": [[8.773, 3.099, 5.429], [8.362, 6.806, 0.02], [4.361, 8.035, 8.572], [4.993, 6.149, 4.743], [0.117, 9.768, 10.538], [5.645, 4.566, 0.655], [8.694, 2.117, 0.3], [5.556, 0.678, 3.219], [1.619, 3.064, 0.499], [9.996, 6.864, 4.055], [0.531, 7.499, 7.715]]}}, "run_times": ["a learned potential's quench at 7 K/ps in LAMMPS, 4 melts to a run, 4 runs (399 to 401 atoms): 2,567 to 3,447 s each on 4 vCPUs (AMD EPYC).", "a learned potential's quench of 6 small cells in LAMMPS (79 atoms): 168 s on 4 vCPUs (AMD EPYC).", "r²SCAN relaxation, 6 runs (79 to 82 atoms): 28 to 60 s each on 16 vCPUs (AMD EPYC, Intel Xeon).", "r²SCAN single point, 6 runs (79 to 82 atoms): 6 to 22 s each on 16 vCPUs (AMD EPYC, Intel Xeon).", "HSE06 single point, 6 runs (79 to 82 atoms): 13 to 33 s each on 16 vCPUs (AMD EPYC, Intel Xeon)."]}